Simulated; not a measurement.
{"property": "nucleation of a metal on a surface: a small cluster, flat against heaped", "metal": "Mn", "atoms": 5, "substrate": "Ru(0001), with a full layer of H in fcc hollows", "series": ["Mn clusters on Ru(0001), with a full layer of H in fcc hollows, by the number of atoms", "Clusters of 5 atoms on Ru(0001), with a full layer of H in fcc hollows, by the metal", "Clusters of 5 Mn atoms, by the substrate"], "slab": "The slab was cut from the bulk crystal, with 4 atomic layers. The lowest 2 are held at the bulk's places. Its cell has 80 atoms.", "method": "Plane-wave PAW DFT, with a dipole correction, a 3×3 k-mesh and 0.15 eV of Gaussian smearing, from which the energies are extrapolated to none. r²SCAN+rVV10 (cutoff 510 eV) chose the structures. RPBE (510 eV) and PBEsol (510 eV) relaxed those again wherever they give a value, with no wider search. All are on r²SCAN+rVV10's lattice. In the DFT code each final energy had a search for lower electronic states with collinear spins, which doesn't try every magnetic order. There is no spin–orbit, zero-point or thermal term, and no vibrations were calculated. The free atom is in each method's lowest state, which needn't be the real atom's.", "search": "The learned potentials PET-MAD-S v1.6.0 and PET-OMat-S v1.0.0 (with D3) and a third one relaxed 486 random, grown and altered starts, and any that split or came within 4.3 Å of its periodic image was dropped. r²SCAN+rVV10 at 450 eV on a 2×2 k-mesh shifted off Γ began to relax 21 of their low structures, and went on with 6, of which 3 had the full settings. A potential also chose some of the relaxations' steps, but every structure here ends on DFT's own forces (at most 0.06 eV/Å, or 0.08 in the other relaxed methods).", "definitions": "A cluster is heaped if an atom sits on top of others, or stands over 1.2 Å above one and clearly further from the slab, so an upright one counts. Any other is called flat, and can be tilted, puckered or even three-dimensional. Either may be a saddle. One under which a bond of the slab has parted counts apart, as reacted. Reactions, alloying and defects weren't searched for. But for their difference, the energies are of the lower of flat and heaped, and a positive binding is a gain.", "known_errors": "This method missed our own marks against measurements. In r²SCAN+rVV10, dimers' binding on metals had a median error of 47% (0.09 eV; always guessing the measured median gives 34%), too strong in 6 of 14, with the right sign in 10 of 11 changes over 0.1 eV. Lone atoms' binding, nearly all on metals, had a median error of 26% (0.53 eV; always guessing the measured median gives 15%), too strong in 21 of 26, with the right sign in 48 of 62 changes over 0.1 eV. Whether the flat cluster of six is the lower gave the observed wetting in 50 of 59 pairs, and wrongly said 'wets' in 9 and 'does not wet' in 0, while guessing that metals alone are wetted gets 50. No nitride, silica or passivated face was among these. A search of twice the effort from another seed, on 25 random pairs of this sort, ended over 0.1 eV lower for 8 of 129 structures and as much higher for 1 (by at most 1.2 eV, or 11% of that one's binding against free atoms). It found 6 forms that the first hadn't, and missed 3. With a denser mesh (and a metal one layer thicker) or a wider sheet, the binding per atom of 12 clusters of four against free atoms moved by at most 0.09 eV (2%). Heaped less flat moved by at most 0.11 eV (10% of its mean size), but for one case whose new search missed the lowest heap, by 2.0 eV.", "doubts": ["Some of these results are doubtful; see the notes after them."], "energies_eV": {"heaped less flat, for the whole cluster (positive if flat is lower)": {"r²SCAN+rVV10": 0.63, "PBEsol": 0.43}, "binding per atom, against lone adatoms": {"r²SCAN+rVV10": 0.39, "PBEsol": 0.5}, "binding of the last atom, against a lone adatom": {"r²SCAN+rVV10": 0.52, "PBEsol": 0.73}, "binding per atom, against free atoms": {"r²SCAN+rVV10": 3.01, "PBEsol": 3.52}, "binding against two clusters, of 3 and 2 atoms": {"r²SCAN+rVV10": 0.78, "PBEsol": 0.91}}, "agreement_on_the_sign": {"heaped less flat, for the whole cluster (positive if flat is lower)": "all 2 methods agree", "binding per atom, against lone adatoms": "all 2 methods agree"}, "changes_of_form": ["In RPBE the flat cluster reacted with the surface."], "reacted_over_the_lowest_intact_in_r²SCAN+rVV10_eV": -1.82, "structures_in_r²SCAN+rVV10": {"surface_cell_ang": [[10.79, 0.0], [-5.39, 9.34]], "flat": {"shape": "planar", "raised_atoms": 0, "distances_between_neighbours_ang": [2.61, 2.62, 2.62, 2.7, 2.73, 2.77, 2.77], "each_atom's_nearest_in_the_slab_ang": ["H 1.99, H 1.99, H 2.09, Ru 2.68, Ru 2.71, Ru 2.75", "H 1.98, H 2.06, H 2.07, Ru 2.63, Ru 2.75, Ru 2.76", "H 1.96, H 2.09, H 2.11, Ru 2.65, Ru 2.66, Ru 2.69", "H 1.95, H 2.05, H 2.13, Ru 2.58, Ru 2.66, Ru 2.67", "H 2.04, H 2.06, H 2.11, Ru 2.64, Ru 2.74, Ru 2.79"], "heights_over_the_clean_slab's_highest_atom_but_H_ang": [2.23, 2.23, 2.18, 2.14, 2.24], "largest_move_of_a_slab_atom_but_H_ang": 0.1, "bader_charge_e": 2.64, "atoms'_Hirshfeld_moments_muB": [4.3, -4.2, 4.3, -4.3, -4.1], "moment_of_the_cell_muB": -3.6, "work_function_eV": 4.14, "binding_within_the_cluster_lifted_off_and_frozen_eV": 4.68, "binding_of_that_frozen_cluster_to_the_slab_eV": 10.37, "distance_to_its_periodic_image_ang": 5.4, "atoms_from_its_middle_ang": ["Mn -0.50 1.85 0.03", "Mn -1.91 -0.53 0.03", "Mn -0.52 -2.76 -0.02", "Mn 2.11 1.94 -0.06", "Mn 0.82 -0.51 0.03"], "nearest_slab_atoms_ang": ["H 3.57 2.69 -1.12", "H -0.52 -4.38 -1.12", "H -3.30 0.30 -1.11", "H -0.54 0.33 -1.25", "H -1.88 2.73 -1.10", "H 0.77 3.26 -0.87", "H 1.32 -2.28 -0.88", "H -2.39 -2.32 -0.89", "H 2.62 0.05 -0.91", "Ru 2.16 3.45 -2.16", "Ru -3.23 -1.25 -2.13", "Ru 2.18 -1.24 -2.11", "Ru -1.88 -3.55 -2.16", "Ru 0.85 1.10 -2.25", "Ru 0.84 -3.57 -2.16", "Ru 3.53 1.10 -2.16", "Ru -0.51 3.45 -2.12", "Ru -0.51 -1.24 -2.24", "Ru -1.91 1.13 -2.17", "H 2.24 4.96 -1.16", "H -4.59 -1.98 -1.15", "H 2.16 -4.37 -1.17", "H 3.55 -2.02 -1.17", "H -0.56 5.00 -1.15", "H 4.88 0.35 -1.17"]}, "heaped": {"shape": "three-dimensional", "raised_atoms": 1, "distances_between_neighbours_ang": [2.5, 2.5, 2.63, 2.63, 2.72, 2.72, 2.95, 2.96, 2.96], "each_atom's_nearest_in_the_slab_ang": ["H 3.30", "H 2.01, H 2.08, H 2.08, Ru 2.65, Ru 2.68, Ru 2.68", "H 1.90, H 2.02, H 2.06, Ru 2.58, Ru 2.66, Ru 2.75", "H 1.90, H 2.02, H 2.06, Ru 2.58, Ru 2.66, Ru 2.75", "H 1.98, H 2.02, H 2.02, Ru 2.70, Ru 2.70, Ru 2.75"], "heights_over_the_clean_slab's_highest_atom_but_H_ang": [4.17, 2.2, 2.16, 2.16, 2.26], "largest_move_of_a_slab_atom_but_H_ang": 0.07, "bader_charge_e": 2.22, "atoms'_Hirshfeld_moments_muB": [4.6, 4.2, -4.0, -4.0, 4.3], "moment_of_the_cell_muB": 4.4, "work_function_eV": 3.56, "binding_within_the_cluster_lifted_off_and_frozen_eV": 5.48, "binding_of_that_frozen_cluster_to_the_slab_eV": 8.94, "distance_to_its_periodic_image_ang": 7.3, "atoms_from_its_middle_ang": ["Mn 0.00 0.00 1.58", "Mn -1.91 1.10 -0.39", "Mn -0.76 -1.27 -0.43", "Mn 0.72 1.29 -0.43", "Mn 1.95 -1.13 -0.33"], "nearest_slab_atoms_ang": ["H 2.09 2.01 -1.53", "H -0.70 -2.82 -1.53", "H 0.66 -0.38 -1.63", "H -3.37 1.95 -1.48", "H 2.09 -2.78 -1.48", "H 3.45 -0.43 -1.48", "H -2.50 -0.69 -1.28", "H -0.66 2.51 -1.28", "Ru -2.04 -1.97 -2.56", "Ru 0.68 2.75 -2.56", "Ru -0.68 0.39 -2.62", "Ru 2.08 0.41 -2.54", "Ru 0.68 -2.01 -2.54", "Ru -2.00 2.72 -2.53", "Ru -3.36 0.37 -2.53", "Ru 3.40 -1.96 -2.52", "H -3.36 -2.77 -1.55", "H 0.72 4.29 -1.55", "H -4.72 -0.36 -1.55", "H -2.05 4.27 -1.55"]}, "reacted": {"shape": "planar", "distances_between_neighbours_ang": [2.6, 2.63, 2.65, 2.71, 2.73, 2.89, 2.89], "each_atom's_nearest_in_the_slab_ang": ["H 1.76, H 1.82, Ru 2.55, Ru 2.69, Ru 2.73", "H 1.76, H 1.79, H 1.96, Ru 2.65, Ru 2.67, Ru 2.67", "H 1.76, H 1.77, H 1.93, Ru 2.60, Ru 2.63, Ru 2.70", "H 1.74, H 1.94, Ru 2.59, Ru 2.60, Ru 2.64", "H 1.77, H 1.95, Ru 2.61, Ru 2.61, Ru 2.62"], "heights_over_the_clean_slab's_highest_atom_but_H_ang": [2.15, 2.17, 2.15, 2.1, 2.11], "slab_bonds_parted": {"H–Ru": 12}, "largest_move_of_a_slab_atom_but_H_ang": 0.07, "bader_charge_e": 4.21, "atoms'_Hirshfeld_moments_muB": [3.9, -3.8, 3.9, -4.0, 4.0], "moment_of_the_cell_muB": 3.5, "work_function_eV": 4.4, "distance_to_its_periodic_image_ang": 5.5, "atoms_from_its_middle_ang": ["Mn -0.99 -0.56 0.01", "Mn 1.90 -0.41 0.04", "Mn 0.69 -2.71 0.01", "Mn -2.15 1.81 -0.03", "Mn 0.56 1.88 -0.03"], "nearest_slab_atoms_ang": ["H -1.94 0.53 1.12", "H -0.61 -2.00 0.95", "H 1.98 -1.93 0.94", "H 1.25 0.79 1.19", "H 0.57 -4.30 -1.08", "H -3.50 2.78 -1.04", "H 1.94 2.80 -1.06", "H 3.32 0.36 -1.06", "H -0.80 3.23 -0.79", "Ru -2.15 -1.17 -2.18", "Ru -3.50 1.15 -2.15", "Ru 1.93 -3.49 -2.14", "Ru -0.78 1.12 -2.14", "Ru 1.94 1.16 -2.12", "Ru 0.56 3.51 -2.07", "Ru 0.54 -1.17 -2.11", "Ru -2.12 3.50 -2.06", "Ru 3.25 -1.18 -2.12", "Ru -0.78 -3.48 -2.12", "H -3.42 -1.91 -1.08", "H 3.21 -4.25 -1.08", "H -4.78 0.39 -1.08", "H 4.59 -1.94 -1.09", "H -2.10 -4.24 -1.09", "H 0.59 5.09 -1.10"]}}, "lone_adatom": {"binding_against_the_free_atom_eV": {"r²SCAN+rVV10": 2.62, "RPBE": 2.04, "PBEsol": 3.02}, "in_r²SCAN+rVV10": {"each_atom's_nearest_in_the_slab_ang": ["H 1.94, H 1.95, H 1.95, Ru 2.60, Ru 2.60, Ru 2.60"], "heights_over_the_clean_slab's_highest_atom_but_H_ang": [2.08], "largest_move_of_a_slab_atom_but_H_ang": 0.05, "bader_charge_e": 0.84, "atoms'_Hirshfeld_moments_muB": [4.4], "moment_of_the_cell_muB": 3.9, "work_function_eV": 4.15}}, "free_atom's_unpaired_electrons": {"r²SCAN+rVV10": 5.0, "RPBE": 5.0, "PBEsol": 5.0}, "clean_slab_in_r²SCAN+rVV10": {"work_function_eV": 5.06}, "other_runs": "Those of the lone adatom, the clean slab and the other references are in this pair's record of two atoms, and each smaller cluster's in its own.", "notes_on_the_results": {"doubts": ["With 4 and 5 Mn a learned potential gave a lower structure that came too near its periodic image, such as an endless chain, so a larger cell may hold a lower and longer shape.", "With 1, 2, 3, 4 and 5 Mn a reacted structure lies lower in r²SCAN+rVV10, so the intact ones that the energies use are only metastable."]}, "run_times": ["relaxations with a learned potential, and not DFT, 4 runs (85 atoms): 1 to 29 s each on one shared H100.", "search for a cluster's structures on the learned potential PET-MAD-S v1.6.0 (85 atoms): 1,167 s on 8 vCPUs (AMD EPYC).", "search for a cluster's structures on the learned potential PET-OMat-S v1.0.0 (85 atoms): 555 s on 8 vCPUs (AMD EPYC).", "r²SCAN+rVV10 points of a first look at a cluster, in the DFT code, 9 runs (85 atoms): 303 to 430 s each on 8 vCPUs (AMD EPYC, AMD EPYC 9755, Intel Xeon).", "r²SCAN+rVV10 points of a first look at a cluster (first steps chosen on PET-OMat-S v1.0.0, corrected to them), in the DFT code, 9 runs (85 atoms): 319 to 480 s each on 8 vCPUs (AMD EPYC, AMD EPYC 9755, Intel Xeon).", "r²SCAN+rVV10 points of a first look at a cluster (first steps chosen on PET-MAD-S v1.6.0, corrected to them), in the DFT code, 3 runs (85 atoms): 445 to 781 s each on 8 vCPUs (AMD EPYC 9755).", "r²SCAN+rVV10 points that relax a cluster (first steps chosen on PET-OMat-S v1.0.0, corrected to them), in the DFT code (85 atoms): 469 s on 8 vCPUs (AMD EPYC).", "r²SCAN+rVV10 points that relax a cluster (first steps chosen on PET-MAD-S v1.6.0, corrected to them), in the DFT code, 2 runs (85 atoms): 686 to 1,162 s each on 8 vCPUs (AMD EPYC, Intel Xeon).", "r²SCAN+rVV10 points that relax a cluster, in the DFT code (85 atoms): 322 s on 8 vCPUs (Intel Xeon).", "r²SCAN+rVV10 points that relax a cluster, with the search for lower states (first steps chosen on PET-OMat-S v1.0.0, corrected to them), in the DFT code (85 atoms): 1,594 s on 16 vCPUs (AMD EPYC).", "r²SCAN+rVV10 points that relax a cluster, with the search for lower states, in the DFT code (85 atoms): 1,912 s on 16 vCPUs (Intel Xeon).", "r²SCAN+rVV10 points that relax a cluster, with the search for lower states (first steps chosen on PET-MAD-S v1.6.0, corrected to them), in the DFT code (85 atoms): 3,066 s on 16 vCPUs (AMD EPYC).", "RPBE points that relax a cluster, with the search for lower states (first steps chosen on PET-OMat-S v1.0.0, corrected to them), in the DFT code (85 atoms): 1,810 s on 16 vCPUs (AMD EPYC).", "PBEsol points that relax a cluster, with the search for lower states (first steps chosen on PET-OMat-S v1.0.0, corrected to them), in the DFT code (85 atoms): 1,952 s on 16 vCPUs (Intel Xeon).", "r²SCAN+rVV10 single points of a cluster lifted off its slab, with the search for lower states, in the DFT code, 2 runs (5 atoms): 246 to 1,312 s each on 8 vCPUs (Intel Xeon).", "RPBE points that relax a cluster, with the search for lower states, in the DFT code (85 atoms): 749 s on 16 vCPUs (AMD EPYC).", "PBEsol points that relax a cluster, with the search for lower states, in the DFT code (85 atoms): 2,784 s on 16 vCPUs (Intel Xeon)."]}